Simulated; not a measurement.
{"formula": "Pd5Pt6Al", "space_group": "Cmmm", "property": "Bader charges", "method": {"name": "r²SCAN, with Bader's analysis of the density", "program": "our DFT code", "known_error": "In our tests on over 100 crystals, our DFT code's and VASP's mean charges of an element differed by 0.01 e in the median, and by about 0.3 e at most, in perchlorates, where our DFT code's match a calculation with all the electrons."}, "notes": ["Sites are numbered by element in the order of the structure's list, and are given only where an element's atoms differ by 0.05 e or more.", "A Bader charge is not an oxidation state: in a salt it's usually smaller, and in an alloy it also counts how the atoms share the space.", "Our own script averages the atoms' charges, and gives any maximum of the density on a bond between two like atoms of a non-metal or metalloid to those atoms.", "Electrons between the atoms, as in an electride, count as an atom's unless the density has a maximum there.", "The values leave out spin–orbit coupling."], "caution": "The crystal's structure or ground state is in some doubt; see the notes after the results.", "values": {"mean_charges_e": {"Pd": 0.04, "Pt": -0.39, "Al": 2.17}, "charges_of_unlike_sites_e": {"Pd1": 0.11, "Pd2": 0.11, "Pd3": -0.07, "Pt1": -0.51, "Pt2": -0.34}, "mean_basin_volumes_Å3": {"Pd": 14.2, "Pt": 17.1, "Al": 5.1}}, "structure": {"cell": {"a": 3.883, "b": 11.769, "c": 7.836}, "sites": [["Pd", "2a", 0, 0, 0], ["Pd", "4i", 0, 0.3348, 0], ["Pd", "4j", 0, 0.3357, 0.5], ["Pt", "4l", 0, 0.5, 0.2591], ["Pt", "8n", 0, 0.165, 0.2531], ["Al", "2d", 0, 0, 0.5]], "relaxed_in": "r²SCAN", "starting_structure": "a guess, made by putting other elements into another crystal's structure, and relaxing or resizing it with learned potentials"}, "ground_state": {"method": "r²SCAN", "program": "our DFT code", "energy_above_hull_meV_per_atom": 8, "magnetic_order": "ferromagnetic", "kind_of_order_is_decided_in_this_method": false}, "notes_on_the_results": {"notes": ["The remaining notes are on the crystal's structure and ground state.", "The magnetic order is undecided, since the lowest states are too close to rank with confidence. DFT often gives a metal weak moments that the real one lacks, so this one's may not be real.", "The moments vanish in a run with spin–orbit coupling, so the magnetic order that is given may exist only without it."]}, "run_times": {"this_property": ["Our DFT code, r²SCAN single point with Bader charges (12 atoms, 540 k-points, spin-polarised): 78 s on 16 vCPUs (AMD EPYC)."]}}